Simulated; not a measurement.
{"material": "P-4m2 Ga₂AsP(100) [zincblende (110)] on R-3m La₂GeI₂(0001)", "family": "junctions of semiconductors and insulators", "design": {"substrate": "La2GeI2", "film": "Ga2AsP", "fit": 1}, "method": "One abrupt interface between two stoichiometric slabs in vacuum, at 0 K, with the film strained to the substrate. Indices are on the axes of each space group's standard setting. Each crystal was relaxed beforehand in r²SCAN+rVV10 in VASP. The learned potential PET-MAD ranked its faces and endings, and with D3 chose the arrangement, and but for magnetic metals and some other magnets set the film's thinning and inner displacements and each slab's far face, which DFT holds as they are. r²SCAN+rVV10 in our DFT code (PAW, 480 eV, dipole correction) relaxed up to 6 Å on each side of the interface, and the same atoms of each slab alone, for up to three pairs of endings. The values are those of the pair with the highest work of separation less the cost of its two cuts, which is the potential's less what the bare slabs gain in DFT. Band edges are those of the unstrained bulk crystals in HSE06, plus any spin–orbit shift from r²SCAN in VASP, lined up by the atoms' potentials in each slab's middle, and followed to the interface along any field there.", "check_against_measurements": {"summary": "The valence offsets were compared with published measurements on 103 pairs, whatever face was measured, and the conduction offsets on 40, many of them derived from measured gaps. They were 0.91 and 0.93 eV off (root mean square). Half of the valence offsets were within 0.38 eV, but 19 missed by over 1 eV, and the worst by 3.9 eV. Sorted afterwards, those with a face that is said to be made neutral by a partly filled plane, or with a warning of a field, did no better than predicting no change, and those with a gap of over 6 eV were about 1.2 eV off. The work and the dipole are unchecked. About a fifth of the library was added after this comparison: most of its magnets, ordered alloys and semimetals, every crystal of over 24 atoms, and those with Pr, Nd or a noble gas.", "properties": {"valence offset": {"bar": "missed, with a mean error in a change of 0.92 eV, against a bar of 0.35 and 1.76 for predicting no change", "least_change_taken_as_resolved": "0.95 eV"}, "conduction offset": {"bar": "missed, with a mean error in a change of 0.70 eV, against a bar of 0.35 and 1.42 for predicting no change", "least_change_taken_as_resolved": "0.95 eV"}}}, "known_limit": "Our DFT code often warns that a k-mesh, which is shifted off Γ, lacks the crystal's symmetry. For 107 bulk crystals with that warning, the HSE06 gaps were within 0.1 eV of VASP's. Its effect on the slabs is untested.", "warnings": ["Under this face, Ga₂AsP's ordered cell has planes with unlike shares of As and P, where a random alloy's are alike. So its bare levels and the values belong to this ordering and ending, and needn't be the alloy's.", "Ga₂AsP is a small ordered cell, which stands for a crystal whose mixed atoms are usually disordered. Its gap and band edges may differ from a random one's by a few tenths of an eV.", "Nothing tests how far the two crystals would react in time, or whether this interface could be grown. Other faces, endings or oxygen contents can give very different values."], "substrate": {"formula": "La2GeI2", "space_group": "R-3m", "lattice_lengths_A": [4.477, 4.477, 32.445], "face": "(0001)", "cells_in_the_ending": 1, "outer_planes_before_relaxing": "I, La at 2.1 Å", "on_the_relaxed_bare_face": "each element's outermost atom lies at a depth of 0.0 Å for I, 2.1 Å for La and 3.8 Å for Ge", "hse06_gap_eV": 0.64, "r2scan_rvv10_gap_without_spin_orbit_coupling_eV": 0.61, "spin_orbit_coupling_included": true, "bare_ionisation_energy_eV": 5.1, "bare_electron_affinity_eV": 4.47}, "film": {"formula": "Ga2AsP", "space_group": "P-4m2", "lattice_lengths_A": [3.912, 3.912, 5.561], "face": "(100)", "cells_in_the_ending": 1, "outer_planes_before_relaxing": "GaP, GaAs at 2.0 Å", "on_the_relaxed_bare_face": "each element's outermost atom lies at a depth of 0.0 Å for P, 0.6 Å for Ga and 2.1 Å for As", "note": "The lattice lengths are the unstrained crystal's, and the bare levels the strained film's.", "hse06_gap_eV": 1.76, "r2scan_rvv10_gap_without_spin_orbit_coupling_eV": 1.45, "spin_orbit_coupling_included": true, "bare_ionisation_energy_eV": 5.39, "bare_electron_affinity_eV": 3.63}, "fit": "4 cells of Ga₂AsP(100) on 5 of La₂GeI₂(0001), with [010] along [10-10], in 86.8 Å² and 171 atoms; the film is strained by +0.6% and −0.9% in the plane and +0.0% along its normal", "values": {"valence_offset_eV": -0.04, "conduction_offset_eV": 1.09, "work_of_separation_J_per_m2": 0.22, "shortest_distance_across_A": 3.66, "interface_dipole_eV": 0.25, "alignment": "between types I and II, as the two valence edges are nearly level"}, "standard_errors": {"work_of_separation_J_per_m2": 0.01, "valence_offset_eV": 0.05, "conduction_offset_eV": 0.05, "interface_dipole_eV": 0.05, "shortest_distance_across_A": 0.07}, "definitions": {"valence_offset_eV": "The film's valence edge less the substrate's.", "conduction_offset_eV": "The film's conduction edge less the substrate's.", "work_of_separation_J_per_m2": "The energy to part the interface into two relaxed slabs, with the film still strained.", "shortest_distance_across_A": "The shortest distance between an atom of the substrate and one of the film.", "interface_dipole_eV": "How far joining raises the film's levels against the substrate's, from where a common vacuum level puts them.", "standard_errors": "Rough allowances for tied endings, a field in a slab, charge in r²SCAN's bands or a semimetal's gap on the k-mesh. They aren't statistical, and leave out the method's own error."}, "search": ["the learned potential PET-MAD, with D3's dispersion, relaxed 32 placings of 2 pairs of endings, and has a work of separation of 0.19 J/m² for this one", "La₂GeI₂ ends, before relaxing and in one cell of its face, in I, La at 2.1 Å", "Ga₂AsP ends, before relaxing and in one cell of its face, in GaP, GaAs at 2.0 Å", "Ga₂AsP's indices are on its ordered cell's axes, and its (100) is the (110) face of its parent zincblende"], "other_endings": ["in the same DFT with Ga₂AsP ending in GaAs, GaP at 2.0 Å, which ranks 0.01 J/m² behind: valence offset −0.14 eV, conduction offset +0.98 eV, dipole +0.15 eV and work of separation 0.20 J/m², with a bare ionisation energy of 5.39 eV for Ga₂AsP and As–I nearest across (its joined cell's furthest atom, of Ga, moved 0.62 Å)", "another pair of endings ties with the first, in this ranking or in the potential's alone, so its values could have come first"], "bonding": "shortest distance across 3.66 Å (Ga–I, the film's atom first); contacts within 1.17 times their covalent radii and 0.7 Å of both atoms' shortest: none", "structure": {"cell_A": [[0.0, 7.755, 0.0], [-11.193, -3.877, 0.0], [0.0, 0.0, 67.2]], "symbols": "I La Ge La I I La Ge La I I La Ge La I I La Ge La I I La Ge La I I La Ge La I I La Ge La I I La Ge La I I La Ge La I I La Ge La I I La Ge La I I La Ge La I I La Ge La I I La Ge La I I La Ge La I Ga As Ga P Ga As Ga P Ga As Ga P Ga As Ga P Ga As Ga P Ga As Ga P Ga As Ga P Ga As Ga P Ga As Ga P Ga As Ga P Ga As Ga P Ga As Ga P Ga As Ga P Ga As Ga P Ga As Ga P Ga As Ga P Ga As Ga P Ga As Ga P Ga As Ga P Ga As Ga P Ga As Ga P Ga As Ga P Ga As Ga P Ga As Ga P", "substrate_atoms": 75, "positions_from_the_learned_potential_A": [[-6.72, 3.88, 6.52], [-6.72, 1.29, 8.6], [-8.96, 2.59, 10.27], [-6.72, 3.88, 11.96], [-6.72, 1.29, 14.02], [-8.95, 2.58, 17.36], [-8.95, 0.0, 19.42], [-6.72, 1.29, 21.1], [-8.95, 2.58, 22.77], [-8.95, 0.0, 24.83], [-6.72, 1.29, 28.17], [-8.95, 2.58, 30.24], [-8.96, -0.01, 31.9], [-6.72, 1.27, 33.58], [-8.95, 2.57, 35.56], [-2.24, 3.88, 6.52], [-2.24, 1.29, 8.6], [-4.48, 2.59, 10.27], [-2.24, 3.88, 11.96], [-2.24, 1.29, 14.02], [-4.48, 2.58, 17.36], [-4.48, 0.0, 19.42], [-2.24, 1.29, 21.1], [-4.48, 2.58, 22.77], [-4.48, 0.0, 24.83], [-2.24, 1.29, 28.17], [-4.48, 2.58, 30.24], [-4.47, -0.0, 31.91], [-2.23, 1.29, 33.61], [-4.53, 2.58, 35.63], [-4.48, 0.01, 6.52], [-4.48, 5.17, 8.6], [-6.72, -1.29, 10.27], [-4.48, -0.0, 11.96], [-4.48, 5.17, 14.02], [-6.72, -1.29, 17.36], [-6.72, 3.88, 19.42], [-4.48, 5.17, 21.1], [-6.72, -1.29, 22.77], [-6.72, 3.88, 24.83], [-4.48, 5.17, 28.17], [-6.72, -1.29, 30.24], [-6.72, 3.88, 31.91], [-4.48, 5.18, 33.6], [-6.69, -1.29, 35.71], [-8.96, 0.01, 6.52], [-8.96, -2.58, 8.6], [-0.0, 2.59, 10.27], [-8.95, -0.0, 11.96], [-8.95, -2.58, 14.02], [-0.0, 2.58, 17.36], [-11.19, -3.88, 19.42], [-8.95, -2.58, 21.1], [-0.0, 2.58, 22.77], [-11.19, -3.88, 24.83], [-8.95, -2.58, 28.17], [-11.19, -1.29, 30.24], [-0.0, 0.0, 31.92], [-8.95, -2.58, 33.61], [-0.01, 2.58, 35.72], [-0.0, 0.01, 6.52], [-0.0, 5.17, 8.6], [-2.24, 6.47, 10.27], [-0.0, 7.75, 11.96], [-11.19, 1.29, 14.02], [-2.24, 6.46, 17.36], [-2.24, 3.88, 19.42], [-11.19, 1.29, 21.1], [-2.24, 6.46, 22.77], [-2.24, 3.88, 24.83], [-0.0, 5.17, 28.17], [-2.24, 6.46, 30.24], [-2.25, 3.87, 31.91], [-0.0, 5.16, 33.58], [-2.19, 6.45, 35.62], [-7.31, 0.59, 59.94], [-0.52, 2.53, 60.68], [-10.44, -1.35, 58.56], [-9.08, 0.59, 58.41], [-7.71, 0.59, 56.46], [-0.65, 2.53, 56.52], [-10.44, -1.35, 54.54], [-9.08, 0.59, 54.54], [-7.73, 0.61, 52.58], [-0.68, 2.55, 52.58], [-10.44, -1.35, 50.63], [-9.08, 0.59, 50.62], [-7.73, 0.61, 48.67], [-0.68, 2.55, 48.67], [-10.44, -1.35, 46.71], [-9.08, 0.59, 46.71], [-7.73, 0.61, 44.76], [-0.68, 2.55, 44.76], [-10.43, -1.32, 42.8], [-9.07, 0.61, 42.81], [-7.75, 0.61, 40.81], [-0.7, 2.56, 40.84], [-10.1, -1.32, 39.24], [-8.92, 0.62, 38.76], [-1.72, 0.59, 59.94], [-6.12, -1.35, 60.68], [-4.85, -1.35, 58.56], [-3.48, 0.59, 58.41], [-2.11, 0.59, 56.46], [-6.25, -1.35, 56.52], [-4.84, -1.35, 54.54], [-3.48, 0.59, 54.54], [-2.13, 0.61, 52.58], [-6.28, -1.33, 52.58], [-4.84, -1.35, 50.63], [-3.48, 0.59, 50.62], [-2.13, 0.61, 48.67], [-6.28, -1.33, 48.67], [-4.84, -1.35, 46.71], [-3.48, 0.59, 46.71], [-2.13, 0.61, 44.76], [-6.28, -1.33, 44.76], [-4.83, -1.32, 42.81], [-3.47, 0.62, 42.81], [-2.15, 0.62, 40.81], [-6.29, -1.32, 40.84], [-4.49, -1.32, 39.26], [-3.32, 0.62, 38.75], [-7.31, 4.47, 59.94], [-0.52, 6.41, 60.68], [-10.44, 2.53, 58.56], [-9.08, 4.47, 58.41], [-7.71, 4.47, 56.46], [-0.65, 6.41, 56.52], [-10.44, 2.53, 54.54], [-9.08, 4.47, 54.54], [-7.73, 4.49, 52.58], [-0.68, 6.43, 52.58], [-10.44, 2.53, 50.63], [-9.08, 4.47, 50.62], [-7.73, 4.49, 48.67], [-0.68, 6.43, 48.67], [-10.44, 2.53, 46.71], [-9.08, 4.47, 46.71], [-7.73, 4.49, 44.76], [-0.68, 6.43, 44.76], [-10.43, 2.55, 42.81], [-9.07, 4.49, 42.81], [-7.75, 4.5, 40.81], [-0.7, 6.43, 40.85], [-10.07, 2.56, 39.28], [-8.92, 4.51, 38.75], [-1.72, 4.47, 59.94], [-6.12, 2.53, 60.68], [-4.85, 2.53, 58.56], [-3.48, 4.47, 58.41], [-2.11, 4.47, 56.46], [-6.25, 2.53, 56.52], [-4.84, 2.53, 54.54], [-3.48, 4.47, 54.54], [-2.13, 4.49, 52.58], [-6.28, 2.55, 52.58], [-4.84, 2.53, 50.63], [-3.48, 4.47, 50.62], [-2.13, 4.49, 48.67], [-6.28, 2.55, 48.67], [-4.84, 2.53, 46.71], [-3.48, 4.47, 46.71], [-2.13, 4.49, 44.76], [-6.28, 2.55, 44.76], [-4.84, 2.55, 42.81], [-3.47, 4.49, 42.81], [-2.15, 4.5, 40.81], [-6.3, 2.56, 40.84], [-4.48, 2.56, 39.27], [-3.32, 4.5, 38.75]], "relaxed_positions_A": [[-6.72, 3.88, 6.52], [-6.72, 1.29, 8.6], [-8.96, 2.59, 10.27], [-6.72, 3.88, 11.96], [-6.72, 1.29, 14.02], [-8.95, 2.58, 17.36], [-8.95, 0.0, 19.42], [-6.72, 1.29, 21.1], [-8.95, 2.58, 22.77], [-8.95, 0.0, 24.83], [-6.72, 1.29, 28.17], [-8.95, 2.58, 30.24], [-8.96, -0.01, 31.91], [-6.72, 1.27, 33.58], [-8.96, 2.57, 35.56], [-2.24, 3.88, 6.52], [-2.24, 1.29, 8.6], [-4.48, 2.59, 10.27], [-2.24, 3.88, 11.96], [-2.24, 1.29, 14.02], [-4.48, 2.58, 17.36], [-4.48, 0.0, 19.42], [-2.24, 1.29, 21.1], [-4.48, 2.58, 22.77], [-4.48, 0.0, 24.83], [-2.24, 1.29, 28.17], [-4.48, 2.58, 30.24], [-4.47, -0.0, 31.91], [-2.23, 1.29, 33.6], [-4.52, 2.58, 35.63], [-4.48, 0.01, 6.52], [-4.48, 5.17, 8.6], [-6.72, -1.29, 10.27], [-4.48, 0.0, 11.96], [-4.48, 5.17, 14.02], [-6.72, -1.29, 17.36], [-6.72, 3.88, 19.42], [-4.48, 5.17, 21.1], [-6.72, -1.29, 22.77], [-6.72, 3.88, 24.83], [-4.48, 5.17, 28.17], [-6.72, -1.29, 30.24], [-6.72, 3.88, 31.92], [-4.48, 5.18, 33.59], [-6.69, -1.29, 35.7], [-8.96, 0.01, 6.52], [-8.96, -2.58, 8.6], [-0.0, 2.59, 10.27], [-8.95, 0.0, 11.96], [-8.95, -2.58, 14.02], [0.0, 2.58, 17.36], [-11.19, -3.88, 19.42], [-8.95, -2.58, 21.1], [0.0, 2.58, 22.77], [-11.19, -3.88, 24.83], [-8.95, -2.58, 28.17], [-11.19, -1.29, 30.24], [0.0, 0.01, 31.92], [-8.95, -2.58, 33.6], [-0.01, 2.59, 35.72], [-0.0, 0.01, 6.52], [-0.0, 5.17, 8.6], [-2.24, 6.47, 10.27], [0.0, 7.75, 11.96], [-11.19, 1.29, 14.02], [-2.24, 6.46, 17.36], [-2.24, 3.88, 19.42], [-11.19, 1.29, 21.1], [-2.24, 6.46, 22.77], [-2.24, 3.88, 24.83], [0.0, 5.17, 28.17], [-2.24, 6.46, 30.24], [-2.24, 3.87, 31.91], [-0.0, 5.16, 33.58], [-2.2, 6.45, 35.61], [-7.32, 0.6, 59.95], [-0.52, 2.54, 60.69], [-10.44, -1.34, 58.57], [-9.08, 0.6, 58.43], [-7.71, 0.6, 56.48], [-0.65, 2.54, 56.54], [-10.44, -1.34, 54.55], [-9.08, 0.6, 54.55], [-7.73, 0.62, 52.6], [-0.69, 2.56, 52.6], [-10.44, -1.34, 50.64], [-9.08, 0.6, 50.64], [-7.73, 0.62, 48.68], [-0.69, 2.56, 48.68], [-10.44, -1.34, 46.73], [-9.08, 0.6, 46.73], [-7.73, 0.62, 44.77], [-0.69, 2.56, 44.77], [-10.43, -1.32, 42.82], [-9.07, 0.62, 42.81], [-7.75, 0.61, 40.82], [-0.71, 2.56, 40.84], [-10.09, -1.32, 39.26], [-8.91, 0.62, 38.76], [-1.72, 0.6, 59.95], [-6.12, -1.34, 60.69], [-4.85, -1.34, 58.57], [-3.49, 0.6, 58.43], [-2.11, 0.6, 56.48], [-6.25, -1.34, 56.54], [-4.84, -1.34, 54.55], [-3.48, 0.6, 54.55], [-2.14, 0.62, 52.6], [-6.28, -1.32, 52.6], [-4.84, -1.34, 50.64], [-3.48, 0.6, 50.64], [-2.14, 0.62, 48.68], [-6.28, -1.32, 48.68], [-4.84, -1.34, 46.73], [-3.48, 0.6, 46.73], [-2.14, 0.62, 44.77], [-6.28, -1.32, 44.77], [-4.83, -1.32, 42.82], [-3.47, 0.62, 42.81], [-2.16, 0.62, 40.82], [-6.29, -1.32, 40.85], [-4.48, -1.32, 39.27], [-3.32, 0.62, 38.76], [-7.32, 4.48, 59.95], [-0.52, 6.42, 60.69], [-10.44, 2.54, 58.57], [-9.08, 4.48, 58.43], [-7.71, 4.48, 56.48], [-0.65, 6.42, 56.54], [-10.44, 2.54, 54.55], [-9.08, 4.48, 54.55], [-7.73, 4.5, 52.6], [-0.69, 6.44, 52.6], [-10.44, 2.54, 50.64], [-9.08, 4.48, 50.64], [-7.73, 4.5, 48.68], [-0.69, 6.44, 48.68], [-10.44, 2.54, 46.73], [-9.08, 4.48, 46.73], [-7.73, 4.5, 44.77], [-0.69, 6.44, 44.77], [-10.43, 2.56, 42.82], [-9.07, 4.5, 42.81], [-7.76, 4.5, 40.82], [-0.7, 6.43, 40.85], [-10.07, 2.56, 39.29], [-8.91, 4.5, 38.76], [-1.72, 4.48, 59.95], [-6.12, 2.54, 60.69], [-4.85, 2.54, 58.57], [-3.49, 4.48, 58.43], [-2.11, 4.48, 56.48], [-6.25, 2.54, 56.54], [-4.84, 2.54, 54.55], [-3.48, 4.48, 54.55], [-2.14, 4.5, 52.6], [-6.28, 2.56, 52.6], [-4.84, 2.54, 50.64], [-3.48, 4.48, 50.64], [-2.14, 4.5, 48.68], [-6.28, 2.56, 48.68], [-4.84, 2.54, 46.73], [-3.48, 4.48, 46.73], [-2.14, 4.5, 44.77], [-6.28, 2.56, 44.77], [-4.84, 2.56, 42.82], [-3.47, 4.49, 42.81], [-2.16, 4.5, 40.82], [-6.3, 2.56, 40.85], [-4.48, 2.56, 39.28], [-3.32, 4.49, 38.76]], "largest_force_eV_per_A": 0.009}, "run_times": ["structure search with the learned potential PET-MAD and D3 (171 atoms): 222 s on 16 vCPUs (AMD EPYC).", "r²SCAN+rVV10 potentials and edges of a bulk crystal in our DFT code, 2 runs (4 to 5 atoms): 5 to 7 s each on 16 vCPUs (AMD EPYC, Intel Xeon).", "HSE06 band edges of a bulk crystal in our DFT code, 2 runs (4 to 5 atoms): 6 to 9 s each on 16 vCPUs (AMD EPYC).", "r²SCAN+rVV10 relaxation of a slab in our DFT code, 5 runs (75 to 171 atoms): 88 to 705 s each on 16 vCPUs (Intel Xeon).", "r²SCAN+rVV10 single point of a slab in our DFT code, 5 runs (75 to 171 atoms): 127 to 811 s each on 16 vCPUs (Intel Xeon)."]}